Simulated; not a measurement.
{"formula": "V3MoS6", "space_group": "P6_322", "property": "orbital make-up of the electronic states", "method": {"name": "r²SCAN, with Löwdin's projections of the states", "program": "our DFT code", "known_error": "In our tests on 61 crystals, our DFT code and VASP agreed within 0.05 eV on a centre and 1 point on a share nine times in ten, but another choice of orbitals often changes a share by 10 to 60% of itself, and typically moves a centre by 0.1 eV, or by 0.3 for an early metal's d and 0.7 for a metal's p."}, "notes": ["Our DFT code projects the states on free atoms' orbitals, made orthogonal by Löwdin's method, and our own script averages over energy, so counts and shares are approximate.", "A shell's centre is the mean energy of the middle 80% of its filled states, over all its element's atoms, and its marks are the means around their 10% and 90% points. Its count includes its share of the bonds, so a formally empty shell has one too.", "Energies are from the Fermi level, and states are counted down to −17 eV. A shell may have gaps between its marks, so its centre is a mean and needn't be a level. Weight in a distant band can pull a mark far out, and the centre too.", "Densities of states are of both spins, and are converged to about 5%, except beside narrow peaks and in dips. Those at the Fermi level are averaged over about 0.1 eV, so beside a steep edge they take in its tail.", "The rest of the states lies in shells that aren't named, such as most elements' outer s, or in no orbital, as between the atoms. Most metals' empty p shells aren't projected on, so their neighbours' counts and shares take in part of that weight.", "The remaining notes are on the crystal's structure and ground state.", "r²SCAN can give a metal moments that are too large, or that the real one lacks, and can choose the wrong order."], "caution": "The crystal's structure or ground state is in some doubt; see the notes after the results.", "structure": {"cell": {"a": 5.575, "c": 12.04}, "sites": [["Mo", "2c", "1/3", "2/3", 0.25], ["V", "2a", 0, 0, 0], ["V", "4f", "1/3", "2/3", 0.5017], ["S", "12i", 0.0014, 0.334, 0.1212]], "relaxed_in": "r²SCAN", "starting_structure": "a guess, made by putting other elements into a known structure and scaling its cell"}, "values": {"filled_shells": {"Mo 4d": {"electrons_per_atom": 5.2, "centre_eV": -3.12, "lower_mark_eV": null, "upper_mark_eV": -0.4}, "V 3d": {"electrons_per_atom": 3.9, "centre_eV": -2.78, "lower_mark_eV": -7.2, "upper_mark_eV": -0.7}, "S 3p": {"electrons_per_atom": 4.4, "centre_eV": -4.62, "lower_mark_eV": -6.7, "upper_mark_eV": -2.6}}, "states_at_the_fermi_level_per_eV_per_atom": 0.029, "mean_states_per_eV_per_atom_in_ranges_from_the_fermi_level": {"−1.5 to 0 eV": 0.53, "−0.3 to 0 eV": 0.18, "0 to 0.3 eV": 0.31, "0 to 1.5 eV": 0.8}, "shares_at_the_fermi_level_percent": {"Mo 4d": 51, "V 3d": 35, "S 3p": 8, "the rest": 6}, "states_at_the_fermi_level_per_eV_per_atom_of_its_element": {"Mo 4d": 0.15, "V 3d": 0.034, "S 3p": 0.004}}, "ground_state": {"method": "r²SCAN", "program": "our DFT code", "energy_above_hull_meV_per_atom": 183, "magnetic_order": "antiferromagnetic"}, "notes_on_the_results": {"notes": ["Part of Mo 4d lies far down, among the s bands, which pull its lower mark down to −8.5 eV, so that isn't given as a value.", "Within 1.5 eV of the Fermi level the density of states, per eV and atom and averaged over about 0.1 eV, is highest (1.28) at +1.25 eV. Within 1.5 eV of the Fermi level it is lowest (0.029) at the Fermi level.", "The remaining notes are on the crystal's structure and ground state.", "The ground state's bands, in r²SCAN, touch or overlap only slightly, and that functional can close a real gap."]}, "run_times": {"this_property": ["Our DFT code, r²SCAN single point with density of states (40 atoms, 84 k-points, 504-point k-mesh for the density of states, spin-polarised): 19 min on 16 vCPUs (AMD EPYC)."]}}